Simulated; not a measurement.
{"material": "amorphous Si₄₅Y₂₆Mg₂₀Ti₉ oxide", "family": "silicate, aluminate and oxynitride glasses", "design": {"Al": 0, "Mg": 20, "Sr": 0, "La": 0, "Y": 26, "Sc": 0, "Ta": 0, "Ti": 9, "nitrogen": 0}, "nominal_atomic_percent": {"Si": 16.85, "Y": 9.74, "Mg": 7.49, "Ti": 3.37, "O": 62.55}, "method": "One small cell of this glass, which a learned potential quenched from the melt. r²SCAN in the DFT code relaxed the atoms without spin, in a cell whose volume the potential had set, and HSE06 was run on the result. A gap lies between a cell's highest filled and lowest empty levels at Γ, so tail and defect states count. The formation energy is from the elements' crystals and O₂ and N₂ molecules, with no correction. The quench is many orders of magnitude faster than any real melt's, and the glass has no hydrogen or pores, so a deposited film may be denser or lighter. This composition may crystallise or unmix when it is really melted.", "check_against_measurements": "None of these values has been checked against measurements.", "atoms_in_the_cell": {"Mg": 6, "O": 52, "Si": 14, "Ti": 3, "Y": 8}, "shows_crystalline_order": false, "formation_energy_ev_per_atom": -3.181, "r2scan_gap_ev": 3.327, "hse06_gap_ev": 4.599, "relaxation": {"converged": true, "steps": 7, "energy_change_ev": -0.153, "largest_force_left_ev_per_angstrom": 0.05}, "structure_from_the_learned_potential": {"cubic_cell_side_angstrom": 10.285, "positions_angstrom": {"Mg": [[3.129, 3.786, 9.355], [1.985, 1.898, 6.792], [4.537, 8.374, 4.423], [8.391, 0.972, 5.014], [9.792, 7.992, 3.92], [2.197, 1.653, 1.272]], "O": [[6.847, 1.516, 3.874], [8.233, 5.903, 5.318], [2.594, 6.386, 1.43], [6.707, 5.006, 3.434], [0.66, 6.292, 3.393], [3.258, 5.317, 3.643], [1.261, 8.582, 5.865], [3.344, 0.796, 5.71], [5.221, 2.603, 6.344], [9.418, 8.422, 0.565], [4.875, 8.29, 1.794], [4.873, 4.383, 8.381], [0.191, 1.022, 5.238], [9.602, 7.755, 7.763], [4.134, 10.187, 3.371], [1.847, 5.588, 9.179], [7.055, 7.81, 6.861], [3.949, 7.869, 6.295], [6.01, 0.376, 1.623], [8.423, 7.309, 2.741], [1.559, 0.484, 8.025], [8.538, 9.153, 5.049], [2.771, 7.891, 3.684], [8.734, 5.698, 0.871], [9.592, 3.115, 3.856], [5.861, 10.224, 8.44], [3.52, 0.168, 0.745], [2.347, 8.082, 8.254], [6.516, 2.971, 1.527], [6.997, 7.71, 0.388], [1.666, 8.617, 0.387], [6.692, 2.422, 8.569], [4.423, 7.459, 9.688], [3.958, 2.022, 8.606], [7.398, 5.673, 8.373], [5.514, 5.466, 5.801], [9.185, 2.917, 0.042], [4.403, 2.742, 3.919], [6.341, 7.526, 4.439], [1.666, 3.162, 5.194], [5.897, 9.811, 5.329], [2.123, 3.696, 7.608], [2.078, 6.045, 6.552], [8.388, 0.525, 9.468], [5.567, 5.642, 0.854], [8.11, 0.733, 6.984], [10.021, 5.072, 7.482], [3.157, 3.272, 0.898], [1.475, 1.602, 3.064], [8.434, 1.109, 1.816], [0.339, 0.574, 0.588], [0.451, 9.244, 2.727]], "Si": [[2.26, 6.485, 3.054], [9.157, 1.364, 0.375], [0.386, 9.266, 1.126], [4.605, 9.927, 1.823], [7.036, 8.675, 5.488], [6.925, 1.569, 2.245], [7.201, 0.803, 8.339], [0.651, 2.338, 4.262], [5.477, 7.236, 0.691], [1.311, 5.089, 7.692], [2.378, 7.691, 6.668], [6.663, 5.909, 4.747], [8.399, 7.289, 1.133], [5.202, 2.827, 7.95]], "Ti": [[4.935, 1.281, 4.885], [8.66, 6.374, 7.24], [2.499, 7.145, 10.027]], "Y": [[9.004, 5.07, 3.119], [4.624, 4.147, 2.197], [3.594, 4.203, 5.461], [1.987, 9.976, 4.193], [10.099, 9.789, 7.289], [5.447, 6.578, 7.742], [7.458, 4.236, 10.083], [3.607, 10.134, 8.726]]}}, "structure_relaxed_by_dft": {"cubic_cell_side_angstrom": 10.285, "positions_angstrom": {"Mg": [[3.131, 3.783, 9.363], [1.956, 1.899, 6.794], [4.573, 8.372, 4.407], [8.386, 0.999, 5.006], [9.778, 7.984, 3.922], [2.193, 1.688, 1.298]], "O": [[6.845, 1.535, 3.865], [8.265, 5.936, 5.31], [2.494, 6.443, 1.419], [6.718, 5.019, 3.452], [0.665, 6.274, 3.439], [3.276, 5.322, 3.602], [1.279, 8.579, 5.846], [3.325, 0.791, 5.71], [5.205, 2.599, 6.355], [9.451, 8.342, 0.527], [4.887, 8.322, 1.812], [4.883, 4.371, 8.386], [0.215, 1.015, 5.276], [9.616, 7.732, 7.752], [4.154, 10.192, 3.402], [1.881, 5.594, 9.172], [7.073, 7.81, 6.866], [3.96, 7.865, 6.261], [5.988, 0.435, 1.594], [8.437, 7.308, 2.73], [1.536, 0.488, 8.028], [8.555, 9.156, 5.064], [2.798, 7.886, 3.673], [8.677, 5.672, 0.881], [9.581, 3.074, 3.859], [5.811, 10.211, 8.443], [3.501, 0.21, 0.804], [2.366, 8.07, 8.233], [6.58, 2.989, 1.516], [6.99, 7.73, 0.391], [1.686, 8.685, 0.309], [6.671, 2.396, 8.582], [4.423, 7.514, 9.698], [3.932, 2.015, 8.593], [7.415, 5.697, 8.382], [5.536, 5.481, 5.809], [9.201, 2.869, 10.276], [4.367, 2.724, 3.943], [6.369, 7.544, 4.443], [1.675, 3.161, 5.187], [5.918, 9.834, 5.37], [2.14, 3.702, 7.61], [2.101, 6.047, 6.548], [8.33, 0.484, 9.482], [5.511, 5.677, 0.875], [8.08, 0.71, 6.988], [10.039, 5.056, 7.47], [3.164, 3.29, 0.912], [1.476, 1.59, 3.079], [8.44, 1.098, 1.818], [0.309, 0.551, 0.574], [0.477, 9.195, 2.694]], "Si": [[2.245, 6.489, 3.068], [9.128, 1.326, 0.361], [0.38, 9.242, 1.092], [4.609, 9.956, 1.849], [7.05, 8.691, 5.498], [6.944, 1.576, 2.25], [7.166, 0.77, 8.339], [0.647, 2.32, 4.277], [5.47, 7.268, 0.701], [1.328, 5.098, 7.687], [2.4, 7.692, 6.653], [6.687, 5.931, 4.757], [8.381, 7.27, 1.13], [5.19, 2.812, 7.963]], "Ti": [[4.903, 1.283, 4.925], [8.68, 6.369, 7.235], [2.481, 7.16, 10.024]], "Y": [[8.992, 5.05, 3.12], [4.67, 4.116, 2.2], [3.581, 4.22, 5.452], [1.995, 9.964, 4.168], [10.094, 9.781, 7.24], [5.469, 6.587, 7.735], [7.484, 4.198, 10.049], [3.558, 10.135, 8.793]]}}, "run_times": ["a learned potential's quench at 7 K/ps in LAMMPS, 4 melts to a run, 4 runs (398 to 403 atoms): 3,920 to 4,478 s each on 4 vCPUs (AMD EPYC).", "a learned potential's quench of 6 small cells in LAMMPS (80 atoms): 271 s on 4 vCPUs (AMD EPYC).", "r²SCAN relaxation, 6 runs (80 to 83 atoms): 29 to 85 s each on 16 vCPUs (AMD EPYC, Intel Xeon).", "r²SCAN single point, 6 runs (80 to 83 atoms): 6 to 9 s each on 16 vCPUs (AMD EPYC, Intel Xeon).", "HSE06 single point, 6 runs (80 to 83 atoms): 14 to 29 s each on 16 vCPUs (AMD EPYC, Intel Xeon)."]}